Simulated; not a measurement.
{"material": "Pm-3m LaSn₃(110) on I4mm Pb₂ZrTiO₆(100) [perovskite (110)]", "family": "metals on semiconductors and insulators", "design": {"substrate": "Pb2ZrTiO6", "film": "LaSn3", "fit": 1}, "method": "One abrupt interface between two stoichiometric slabs in vacuum, at 0 K, with the film strained to the substrate. Indices are on the axes of each space group's standard setting. Each crystal was relaxed beforehand in r²SCAN+rVV10 in VASP. The learned potential PET-MAD ranked its faces and endings, and with D3 chose the arrangement, and but for magnetic metals and some other magnets set the film's thinning and inner displacements and each slab's far face, which DFT holds as they are. r²SCAN+rVV10 in our DFT code (PAW, 480 eV, dipole correction) relaxed up to 6 Å on each side of the interface, and the same atoms of each slab alone, for up to three pairs of endings. The values are those of the pair with the highest work of separation less the cost of its two cuts, which is the potential's less what the bare slabs gain in DFT. That pair's bare substrate is then looked up in a table, made once beforehand, of the slabs that this library's calculations relaxed for the same cut of that face. The lowest in the same cell and on the same k-mesh is taken, unless one on another mesh, or in a smaller cell that tiles this one, is clearly lower. Any with more paired anions is passed over. The table's slab is run as it stands, in this cell and on this k-mesh, and here it's 0.21 J/m² lower than the search's own. So the work of separation, the substrate's bare levels and the dipole are that slab's. The bare film is the search's own, and may not be its lowest. The field that carries the joined cell's band edges to the interface is still fitted with the search's own slab. Band edges are those of the unstrained bulk crystals in HSE06, plus any spin–orbit shift, lined up by the atoms' potentials in each slab's middle, and followed to the interface along any field there. The spin–orbit shifts of Pb₂ZrTiO₆ are HSE06's own, on that build. They're how far the whole zone's edges move, against the mean potential, when the coupling is turned on.", "check_against_measurements": {"summary": "The barriers were compared with published measurements on 249 pairs, whatever face was measured and with a pair's two barriers related by its measured gap, and were 0.45 eV off for electrons and 0.53 for holes (root mean square), with the largest misses on wide gaps. Their differences between two substrates under one metal beat predicting none, though for electrons only narrowly without the gaps of over 5 eV, but those between two metals on one substrate didn't: they were 0.44 eV off against 0.38, though 70% of those measured at 0.2 eV or more had the right sign. The works were compared with those of 62 pairs, mostly from liquid drops on ceramics or glass and then raised by 28% (the median by which the solid metals' calculated surface energies exceed their liquids' measured surface tensions), and were 0.76 J/m² too high on average, most of all on nitrides, SiC and diamond, and their differences were worse than predicting none (1.04 against 0.54 J/m²). The dipole is unchecked. Where two metals' barriers were calculated to differ by 0.65 eV or more, the measured difference was typically a third of that, so a ranking of metals is the calculation's, and may not hold in real contacts. The 25 electron barriers that were calculated at 0.6 eV or less, with 1.5 eV or more for holes, were 0.5 eV too low on average. About a fifth of the library was added after this comparison: most of its magnets, ordered alloys and semimetals, every crystal of over 24 atoms, and those with Pr, Nd or a noble gas. Eleven electron barriers with those metals, seven of them Cr's, were then 0.77 eV off, or 0.43 without Cr on BN, which was 2.2 eV too low. Three more were stopped unfinished.", "properties": {"electron barrier": {"bar": "missed, with an error in a change of substrate of 0.63 eV, against a bar of 0.40 and 1.31 for predicting no change", "least_change_taken_as_resolved": "0.65 eV"}, "hole barrier": {"bar": "missed, with an error in a change of substrate of 0.80 eV, against a bar of 0.40 and 1.71 for predicting no change", "least_change_taken_as_resolved": "0.8 eV"}}, "failed": {"a barrier's change between two metals on one substrate": "an error of 0.44 eV, against a bar of 0.40 and 0.38 for predicting no change", "work of separation": "an error in a change of 1.04 J/m², against a bar of 0.45 and 0.54 for predicting no change"}}, "known_limit": "Against measurements of liquid metals on crystals with a gap, this method's works of separation did worse than predicting no change. They are those of ideal, clean faces, and can be many times the measured ones, above all on diamond, SiC and nitrides. Our DFT code often warns that a k-mesh, which is shifted off Γ, lacks the crystal's symmetry. For 107 bulk crystals with that warning, the HSE06 gaps were within 0.1 eV of VASP's. Its effect on the slabs is untested.", "warnings": ["Pb₂ZrTiO₆ is a small ordered cell, which stands for a crystal whose mixed atoms are usually disordered. Its gap and band edges may differ from a random one's by a few tenths of an eV.", "Nothing tests how far the two crystals would react in time, or whether this interface could be grown. Other faces, endings or oxygen contents can give very different values."], "caution": "Some of these results are doubtful; see the notes after them.", "substrate": {"formula": "Pb2ZrTiO6", "space_group": "I4mm", "lattice_lengths_A": [5.683, 5.683, 8.287], "face": "(100)", "cells_in_the_ending": 1, "outer_planes_before_relaxing": "O₂, Pb₂ZrTiO₂ at 1.5 Å, O₄ at 2.9 Å (the cut goes through a plane of O₄, and leaves it partly filled, with O₂)", "on_the_relaxed_bare_face": "each element's outermost atom lies at a depth of 0.0 Å for Pb, 0.5 Å for O, 1.9 Å for Zr and 2.3 Å for Ti", "hse06_gap_eV": 3.11, "r2scan_rvv10_gap_without_spin_orbit_coupling_eV": 2.58, "spin_orbit_coupling_included": true, "bare_ionisation_energy_eV": 5.48, "bare_electron_affinity_eV": 2.36}, "film": {"formula": "LaSn3", "space_group": "Pm-3m", "lattice_lengths_A": [4.781, 4.781, 4.781], "face": "(110)", "cells_in_the_ending": 1, "outer_planes_before_relaxing": "LaSn, Sn₂ at 1.7 Å", "on_the_relaxed_bare_face": "each element's outermost atom lies at a depth of 0.0 Å for Sn and 0.3 Å for La", "note": "The lattice lengths are the unstrained crystal's, and the bare levels the strained film's.", "bare_work_function_eV": 3.32}, "fit": "3 cells of LaSn₃(110) on 2 of Pb₂ZrTiO₆(100), with [1-11] along [001], in 94.2 Å² and 188 atoms; the film is strained by +0.1% and −2.9% in the plane and +1.8% along its normal", "values": {"electron_barrier_eV": 0.38, "hole_barrier_eV": 2.73, "work_of_separation_J_per_m2": 1.4, "shortest_distance_across_A": 2.21, "interface_dipole_eV": 0.57}, "standard_errors": {}, "definitions": {"electron_barrier_eV": "The substrate's conduction edge less the Fermi level.", "hole_barrier_eV": "The Fermi level less the substrate's valence edge.", "work_of_separation_J_per_m2": "The energy to part the interface into two relaxed slabs, with the film still strained.", "shortest_distance_across_A": "The shortest distance between an atom of the substrate and one of the film.", "interface_dipole_eV": "How far joining raises the film's levels against the substrate's, from where a common vacuum level puts them."}, "search": ["the learned potential PET-MAD, with D3's dispersion, relaxed 64 placings of 3 pairs of endings, and has a work of separation of 1.52 J/m² for this one, against its own bare slabs", "Pb₂ZrTiO₆ ends, before relaxing and in one cell of its face, in O₂, Pb₂ZrTiO₂ at 1.5 Å, O₄ at 2.9 Å (the cut goes through a plane of O₄, and leaves it partly filled, with O₂)", "LaSn₃ ends, before relaxing and in one cell of its face, in LaSn, Sn₂ at 1.7 Å", "Pb₂ZrTiO₆'s indices are on its ordered cell's axes, and its (100) is the (110) face of its parent perovskite"], "other_endings": ["with LaSn₃ ending in Sn, LaSn at 1.7 Å (the cut goes through a plane of Sn₂, and leaves it partly filled, with Sn), the search's own cells rank 0.35 J/m² behind in the same DFT, and that pair was taken no further", "with LaSn₃ ending in Sn₂, LaSn at 1.7 Å, the search's own cells rank 0.71 J/m² behind in the same DFT, and that pair was taken no further"], "bonding": "shortest distance across 2.21 Å (La–O, the film's atom first); contacts within 1.17 times their covalent radii and 0.7 Å of both atoms' shortest: La–O 6.4 per nm² at 2.21–2.42 Å, Sn–Pb 4.2 per nm² at 3.00–3.21 Å", "structure": {"cell_A": [[0.0, 8.287, 0.0], [-11.366, 0.0, 0.0], [0.0, 0.0, 48.0]], "symbols": "O O Pb Pb Zr Ti O O O O O O Pb Pb Zr Ti O O O O O O Pb Pb Zr Ti O O O O O O Pb Pb Zr Ti O O O O O O Pb Pb Zr Ti O O O O O O Pb Pb Zr Ti O O O O O O Pb Pb Zr Ti O O O O O O Pb Pb Zr Ti O O O O O O Pb Pb Zr Ti O O O O O O Pb Pb Zr Ti O O O O O O Pb Pb Zr Ti O O O O O O Pb Pb Zr Ti O O O O O O Pb Pb Zr Ti O O O O O O Pb Pb Zr Ti O O O O Sn Sn La Sn Sn Sn La Sn Sn Sn La Sn Sn Sn La Sn Sn Sn La Sn Sn Sn La Sn Sn Sn La Sn Sn Sn La Sn Sn Sn La Sn Sn Sn La Sn Sn Sn La Sn Sn Sn La Sn", "substrate_atoms": 140, "positions_from_the_learned_potential_A": [[-3.87, 6.65, 7.44], [-1.33, 2.4, 7.4], [-2.9, 0.2, 8.4], [-2.56, 4.22, 8.12], [-11.12, 6.49, 8.58], [-0.09, 2.33, 8.67], [-5.88, 4.53, 8.53], [-11.07, 0.46, 8.63], [-1.11, 2.46, 10.16], [-3.96, 2.71, 9.52], [-4.41, 6.54, 10.21], [-1.64, 6.8, 9.78], [-0.1, 4.3, 11.46], [-11.21, 0.11, 11.41], [-2.87, 2.4, 11.27], [-2.76, 6.5, 11.26], [-3.03, 0.43, 11.23], [-2.65, 4.66, 11.34], [-4.22, 6.78, 12.72], [-1.46, 6.78, 12.72], [-1.38, 2.64, 12.8], [-4.3, 2.64, 12.8], [-2.84, 0.07, 14.18], [-2.84, 4.21, 14.18], [-0.0, 6.49, 14.18], [-0.0, 2.36, 14.18], [-5.68, 4.54, 14.18], [-0.0, 0.53, 14.18], [-1.38, 2.64, 15.56], [-4.3, 2.64, 15.56], [-4.22, 6.78, 15.64], [-1.46, 6.78, 15.64], [-0.0, 4.21, 17.02], [-0.0, 0.07, 17.02], [-2.84, 2.35, 17.02], [-2.84, 6.51, 17.02], [-2.84, 0.39, 17.02], [-2.84, 4.67, 17.02], [-4.22, 6.78, 18.4], [-1.46, 6.78, 18.4], [-1.38, 2.64, 18.48], [-4.3, 2.64, 18.48], [-2.84, 0.07, 19.86], [-2.84, 4.21, 19.86], [-0.0, 6.49, 19.86], [-0.0, 2.36, 19.86], [-5.68, 4.54, 19.86], [-0.0, 0.53, 19.86], [-1.38, 2.64, 21.24], [-4.3, 2.64, 21.24], [-4.25, 6.76, 21.44], [-1.49, 6.84, 21.32], [-0.0, 4.31, 22.51], [-0.2, 0.11, 22.55], [-2.88, 2.45, 22.68], [-2.87, 6.47, 22.78], [-2.8, 0.44, 22.87], [-2.74, 4.68, 22.68], [-3.97, 6.65, 24.36], [-1.26, 6.78, 24.02], [-1.32, 2.58, 24.1], [-4.25, 2.64, 24.18], [-2.97, 0.19, 25.33], [-3.37, 4.48, 25.96], [-11.31, 6.89, 25.62], [-5.59, 2.33, 25.36], [-5.64, 4.62, 25.5], [-11.27, 0.56, 25.73], [-4.46, 2.56, 26.87], [-1.45, 6.39, 26.86], [-9.55, 6.65, 7.44], [-7.01, 2.4, 7.4], [-8.59, 0.2, 8.4], [-8.25, 4.22, 8.12], [-5.44, 6.49, 8.58], [-5.77, 2.33, 8.67], [-0.2, 4.53, 8.53], [-5.39, 0.46, 8.63], [-6.79, 2.46, 10.16], [-9.64, 2.71, 9.52], [-10.09, 6.54, 10.21], [-7.32, 6.8, 9.78], [-5.78, 4.3, 11.46], [-5.52, 0.11, 11.41], [-8.56, 2.4, 11.27], [-8.44, 6.5, 11.26], [-8.71, 0.43, 11.23], [-8.34, 4.66, 11.34], [-9.9, 6.78, 12.72], [-7.15, 6.78, 12.72], [-7.06, 2.64, 12.8], [-9.99, 2.64, 12.8], [-8.52, 0.07, 14.18], [-8.52, 4.21, 14.18], [-5.68, 6.49, 14.18], [-5.68, 2.36, 14.18], [-11.37, 4.54, 14.18], [-5.68, 0.53, 14.18], [-7.06, 2.64, 15.56], [-9.99, 2.64, 15.56], [-9.9, 6.78, 15.64], [-7.15, 6.78, 15.64], [-5.68, 4.21, 17.02], [-5.68, 0.07, 17.02], [-8.52, 2.35, 17.02], [-8.52, 6.51, 17.02], [-8.52, 0.39, 17.02], [-8.52, 4.67, 17.02], [-9.9, 6.78, 18.4], [-7.15, 6.78, 18.4], [-7.06, 2.64, 18.48], [-9.99, 2.64, 18.48], [-8.52, 0.07, 19.86], [-8.52, 4.21, 19.86], [-5.68, 6.49, 19.86], [-5.68, 2.36, 19.86], [-11.37, 4.54, 19.86], [-5.68, 0.53, 19.86], [-7.06, 2.64, 21.24], [-9.99, 2.64, 21.24], [-9.98, 6.74, 21.41], [-7.19, 6.85, 21.25], [-5.92, 4.37, 22.67], [-5.94, 0.16, 22.53], [-8.54, 2.36, 22.76], [-8.62, 6.52, 22.79], [-8.5, 0.4, 22.72], [-8.41, 4.69, 22.59], [-9.81, 6.44, 24.22], [-6.95, 6.66, 23.86], [-7.01, 2.63, 24.13], [-9.94, 2.88, 24.22], [-8.02, 1.9, 27.43], [-8.53, 4.69, 25.82], [-5.88, 6.66, 25.51], [-11.34, 2.35, 25.28], [-10.15, 5.98, 27.13], [-5.49, 0.48, 25.41], [-0.35, 3.51, 26.56], [-7.38, 6.67, 26.78], [-7.44, 1.45, 40.6], [-9.6, 4.61, 40.58], [-10.41, 1.65, 39.0], [-8.52, 7.17, 39.14], [-9.45, 4.39, 37.31], [-7.59, 1.67, 37.31], [-8.52, 7.17, 35.67], [-10.41, 1.64, 35.67], [-7.57, 1.64, 33.95], [-9.47, 4.41, 33.95], [-10.41, 1.68, 32.47], [-8.63, 7.11, 32.23], [-9.53, 4.38, 30.68], [-7.66, 1.63, 30.58], [-8.6, 7.03, 28.63], [-10.45, 1.69, 29.15], [-3.65, 4.21, 40.6], [-5.81, 7.38, 40.58], [-6.62, 4.41, 39.0], [-4.73, 1.64, 39.14], [-5.66, 7.15, 37.31], [-3.8, 4.43, 37.31], [-4.73, 1.64, 35.67], [-6.63, 4.41, 35.67], [-3.78, 4.41, 33.95], [-5.68, 7.17, 33.95], [-6.59, 4.39, 32.36], [-4.71, 1.61, 32.27], [-5.82, 7.21, 30.61], [-3.8, 4.49, 30.2], [-4.74, 1.62, 28.85], [-6.87, 4.21, 29.08], [-11.23, 6.98, 40.6], [-2.02, 1.85, 40.58], [-2.83, 7.17, 39.0], [-0.94, 4.41, 39.14], [-1.87, 1.62, 37.31], [-0.02, 7.19, 37.31], [-0.94, 4.41, 35.67], [-2.84, 7.17, 35.67], [-11.36, 7.17, 33.95], [-1.89, 1.64, 33.95], [-2.86, 7.13, 32.16], [-1.05, 4.37, 32.14], [-1.87, 1.81, 30.51], [-11.35, 7.39, 30.59], [-0.57, 4.89, 28.34], [-3.68, 6.81, 28.37]], "relaxed_positions_A": [[-3.87, 6.65, 7.44], [-1.33, 2.4, 7.4], [-2.9, 0.2, 8.4], [-2.56, 4.22, 8.12], [-11.12, 6.49, 8.58], [-0.09, 2.33, 8.67], [-5.88, 4.53, 8.53], [-11.07, 0.46, 8.63], [-1.11, 2.46, 10.16], [-3.96, 2.71, 9.52], [-4.41, 6.54, 10.21], [-1.64, 6.8, 9.78], [-0.1, 4.3, 11.46], [-11.21, 0.11, 11.41], [-2.87, 2.4, 11.27], [-2.76, 6.5, 11.26], [-3.03, 0.43, 11.23], [-2.65, 4.66, 11.34], [-4.22, 6.78, 12.72], [-1.46, 6.78, 12.72], [-1.38, 2.64, 12.8], [-4.3, 2.64, 12.8], [-2.84, 0.07, 14.18], [-2.84, 4.21, 14.18], [0.0, 6.49, 14.18], [0.0, 2.36, 14.18], [-5.68, 4.54, 14.18], [0.0, 0.53, 14.18], [-1.38, 2.64, 15.56], [-4.3, 2.64, 15.56], [-4.22, 6.78, 15.64], [-1.46, 6.78, 15.64], [0.0, 4.21, 17.02], [0.0, 0.07, 17.02], [-2.84, 2.35, 17.02], [-2.84, 6.51, 17.02], [-2.84, 0.39, 17.02], [-2.84, 4.67, 17.02], [-4.22, 6.78, 18.4], [-1.46, 6.78, 18.4], [-1.38, 2.64, 18.48], [-4.3, 2.64, 18.48], [-2.84, 0.07, 19.86], [-2.84, 4.21, 19.86], [0.0, 6.49, 19.86], [0.0, 2.36, 19.86], [-5.68, 4.54, 19.86], [0.0, 0.53, 19.86], [-1.38, 2.64, 21.24], [-4.3, 2.64, 21.24], [-4.29, 6.77, 21.45], [-1.51, 6.83, 21.26], [-0.05, 4.35, 22.54], [-0.16, 0.1, 22.53], [-2.87, 2.36, 22.69], [-2.83, 6.51, 22.81], [-2.79, 0.4, 22.76], [-2.75, 4.7, 22.66], [-3.92, 6.6, 24.42], [-1.18, 6.71, 23.9], [-1.35, 2.65, 24.11], [-4.29, 2.71, 24.13], [-2.94, -0.02, 25.79], [-3.3, 4.49, 25.72], [-11.24, 6.89, 25.56], [-5.58, 2.31, 25.35], [-5.69, 4.63, 25.53], [-11.31, 0.57, 25.72], [-4.45, 2.51, 26.84], [-1.51, 6.35, 26.61], [-9.55, 6.65, 7.44], [-7.01, 2.4, 7.4], [-8.59, 0.2, 8.4], [-8.25, 4.22, 8.12], [-5.44, 6.49, 8.58], [-5.77, 2.33, 8.67], [-0.2, 4.53, 8.53], [-5.39, 0.46, 8.63], [-6.79, 2.46, 10.16], [-9.64, 2.71, 9.52], [-10.09, 6.54, 10.21], [-7.32, 6.8, 9.78], [-5.78, 4.3, 11.46], [-5.52, 0.11, 11.41], [-8.56, 2.4, 11.27], [-8.44, 6.5, 11.26], [-8.71, 0.43, 11.23], [-8.34, 4.66, 11.34], [-9.9, 6.78, 12.72], [-7.15, 6.78, 12.72], [-7.06, 2.64, 12.8], [-9.99, 2.64, 12.8], [-8.52, 0.07, 14.18], [-8.52, 4.21, 14.18], [-5.68, 6.49, 14.18], [-5.68, 2.36, 14.18], [-11.37, 4.54, 14.18], [-5.68, 0.53, 14.18], [-7.06, 2.64, 15.56], [-9.99, 2.64, 15.56], [-9.9, 6.78, 15.64], [-7.15, 6.78, 15.64], [-5.68, 4.21, 17.02], [-5.68, 0.07, 17.02], [-8.52, 2.35, 17.02], [-8.52, 6.51, 17.02], [-8.52, 0.39, 17.02], [-8.52, 4.67, 17.02], [-9.9, 6.78, 18.4], [-7.15, 6.78, 18.4], [-7.06, 2.64, 18.48], [-9.99, 2.64, 18.48], [-8.52, 0.07, 19.86], [-8.52, 4.21, 19.86], [-5.68, 6.49, 19.86], [-5.68, 2.36, 19.86], [-11.37, 4.54, 19.86], [-5.68, 0.53, 19.86], [-7.06, 2.64, 21.24], [-9.99, 2.64, 21.24], [-9.99, 6.76, 21.39], [-7.21, 6.85, 21.2], [-5.87, 4.36, 22.67], [-5.86, 0.14, 22.54], [-8.54, 2.35, 22.76], [-8.57, 6.52, 22.75], [-8.51, 0.4, 22.7], [-8.41, 4.69, 22.54], [-9.77, 6.46, 24.18], [-6.9, 6.66, 23.8], [-7.05, 2.68, 24.17], [-9.96, 2.87, 24.22], [-8.03, 1.85, 27.42], [-8.43, 4.54, 25.76], [-5.91, 6.66, 25.52], [-11.37, 2.36, 25.28], [-10.23, 6.06, 27.16], [-5.51, 0.47, 25.36], [-0.33, 3.52, 26.58], [-7.44, 6.67, 26.73], [-7.49, 1.5, 40.64], [-9.64, 4.66, 40.62], [-10.46, 1.7, 39.03], [-8.56, 7.22, 39.17], [-9.5, 4.44, 37.35], [-7.64, 1.72, 37.35], [-8.57, 7.22, 35.71], [-10.46, 1.69, 35.71], [-7.62, 1.69, 33.99], [-9.51, 4.46, 33.99], [-10.46, 1.69, 32.5], [-8.73, 7.11, 32.25], [-9.61, 4.41, 30.63], [-7.7, 1.65, 30.6], [-8.63, 7.04, 28.59], [-10.52, 1.76, 29.09], [-3.7, 4.26, 40.64], [-5.86, 7.42, 40.62], [-6.67, 4.46, 39.03], [-4.77, 1.69, 39.17], [-5.71, 7.2, 37.35], [-3.85, 4.48, 37.35], [-4.78, 1.69, 35.71], [-6.67, 4.46, 35.71], [-3.83, 4.46, 33.99], [-5.72, 7.22, 33.99], [-6.66, 4.46, 32.38], [-4.8, 1.64, 32.32], [-5.86, 7.25, 30.65], [-3.82, 4.52, 30.37], [-4.77, 1.7, 28.87], [-6.91, 4.24, 29.05], [-11.28, 7.03, 40.64], [-2.07, 1.9, 40.62], [-2.88, 7.22, 39.03], [-0.99, 4.46, 39.17], [-1.92, 1.67, 37.35], [-0.06, 7.24, 37.35], [-0.99, 4.46, 35.71], [-2.88, 7.22, 35.71], [-11.41, 7.22, 33.99], [-1.94, 1.69, 33.99], [-2.88, 7.22, 32.26], [-1.05, 4.43, 32.14], [-1.89, 1.87, 30.53], [-11.41, 7.45, 30.55], [-0.7, 4.98, 28.3], [-3.8, 6.84, 28.52]], "largest_force_eV_per_A": 0.04}, "notes_on_the_results": {"warnings": ["Pb₂ZrTiO₆'s bare levels, and so the dipole, are those of its partly filled plane, and may be far from a real surface's. So may the line-up, where the crystals hardly bond.", "The joined cell has rearranged, moving an atom of Pb in Pb₂ZrTiO₆ by 2.6 Å, and another search could end elsewhere.", "The crystals have begun to react or mix, and the values include that. These atoms have lost at least half of their shortest bonds to their own crystal, and are bonded to the other: 1 Pb of Pb₂ZrTiO₆ (from O to Sn).", "Alone, the slab of Pb₂ZrTiO₆ has rearranged, moving an atom of O by 2.9 Å. Its bare levels are that slab's, and the work is measured against it.", "The method joins the film to the table's slab again only where under 0.5 J/m² of work is left, so this joined cell is the search's own, and may not be the lowest. A lower one would have a higher work, and could have another line-up and dipole.", "The comparison with measurements had each search's own bare slabs and joined cell, so it doesn't test a work that is found this way.", "The comparison with measurements had no search of the whole zone, and took every spin–orbit shift from r²SCAN, so it doesn't test how the edges of Pb₂ZrTiO₆ are found here."]}, "run_times": ["structure search with the learned potential PET-MAD and D3 (188 atoms): 783 s on 16 vCPUs (AMD EPYC).", "r²SCAN+rVV10 potentials and edges of a bulk crystal in our DFT code (10 atoms): 7 s on 16 vCPUs (AMD EPYC).", "HSE06 band edges of a bulk crystal in our DFT code (10 atoms): 39 s on 16 vCPUs (Intel Xeon).", "r²SCAN+rVV10 relaxation of a slab in our DFT code, 7 runs (48 to 188 atoms): 86 to 1,762 s each on 16 vCPUs (Intel Xeon).", "r²SCAN+rVV10 single point of a slab in our DFT code, 3 runs (188 atoms): 454 to 780 s each on 60 vCPUs (Intel Xeon).", "r²SCAN+rVV10 single point of a slab in our DFT code, 4 runs (48 to 140 atoms): 78 to 292 s each on 16 vCPUs (AMD EPYC, Intel Xeon).", "r²SCAN+rVV10 single point of the table's slab in our DFT code (140 atoms): 428 s on 16 vCPUs (Intel Xeon).", "HSE06 band edges of Pb₂ZrTiO₆, at listed points and over the zone, in our DFT code (10 atoms): 21 s on 16 vCPUs (AMD EPYC).", "HSE06 band edges of Pb₂ZrTiO₆ over the zone, without and with spin–orbit coupling, each started from r²SCAN, in our DFT code (10 atoms): 351 s on 16 vCPUs (Intel Xeon)."]}